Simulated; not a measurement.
{"formula": "Lu5Sn3O", "space_group": "I4/mcm", "property": "orbital make-up of the electronic states", "method": {"name": "r²SCAN, with Löwdin's projections of the states", "program": "our DFT code", "known_error": "In our tests on 61 crystals, our DFT code and VASP agreed within 0.05 eV on a centre and 1 point on a share nine times in ten, but another choice of orbitals often changes a share by 10 to 60% of itself, and typically moves a centre by 0.1 eV, or by 0.3 for an early metal's d and 0.7 for a metal's p."}, "notes": ["Our DFT code projects the states on free atoms' orbitals, made orthogonal by Löwdin's method, and our own script averages over energy, so counts and shares are approximate.", "A shell's centre is the mean energy of the middle 80% of its filled states, over all its element's atoms, and its marks are the means around their 10% and 90% points. Its count includes its share of the bonds, so a formally empty shell has one too.", "What a shell has below the lowest energy that is counted, as in the 2s bands of N, O and F, is left out, so its count can be short.", "Energies are from the Fermi level, and states are counted down to −12 eV, or −17 for Sn 5s. A shell may have gaps between its marks, so its centre is a mean and needn't be a level. Weight in a distant band can pull a mark far out, and the centre too.", "Densities of states are of both spins, and are converged to about 5%, except beside narrow peaks and in dips. Those at the Fermi level are averaged over about 0.1 eV, so beside a steep edge they take in its tail.", "The rest of the states lies in shells that aren't named, such as most elements' outer s, or in no orbital, as between the atoms. Most metals' empty p shells aren't projected on, so their neighbours' counts and shares take in part of that weight.", "The d shell of Lu is wide enough to take in part of the neighbours' states, so its weight in the filled states and at the Fermi level can be too high.", "r²SCAN puts Lu's filled 4f levels too high, so their centre is too shallow.", "These states are calculated without spin–orbit coupling, which would split Lu 4f and Sn 5p."], "caution": "The crystal's structure or ground state is in some doubt; see the notes after the results.", "structure": {"cell": {"a": 7.97, "c": 13.491}, "sites": [["Lu", "4c", 0, 0, 0], ["Lu", "16l", 0.1508, 0.6508, 0.1499], ["Sn", "4a", 0, 0, 0.25], ["Sn", "8h", 0.353, 0.853, 0], ["O", "4b", 0, 0.5, 0.25]], "relaxed_in": "r²SCAN", "starting_structure": "a guess, made by putting other elements into another crystal's structure, and relaxing or resizing it with learned potentials"}, "values": {"filled_shells": {"Lu 5d": {"electrons_per_atom": 2.0, "centre_eV": -2.87, "lower_mark_eV": -7.4, "upper_mark_eV": -0.5}, "Lu 4f": {"electrons_per_atom": 14.0, "centre_eV": -5.5, "lower_mark_eV": -5.6, "upper_mark_eV": -5.4}, "Sn 5s": {"electrons_per_atom": 1.3, "centre_eV": -7.89, "lower_mark_eV": -9.1, "upper_mark_eV": -5.3}, "Sn 5p": {"electrons_per_atom": 3.2, "centre_eV": -2.52, "lower_mark_eV": -4.6, "upper_mark_eV": -1.1}, "O 2p": {"electrons_per_atom": 4.8, "centre_eV": -6.45, "lower_mark_eV": -6.9, "upper_mark_eV": -4.6}}, "states_at_the_fermi_level_per_eV_per_atom": 0.39, "mean_states_per_eV_per_atom_in_ranges_from_the_fermi_level": {"−1.5 to 0 eV": 0.36, "−0.3 to 0 eV": 0.34, "0 to 0.3 eV": 0.47, "0 to 1.5 eV": 0.59}, "shares_at_the_fermi_level_percent": {"Lu 5d": 83, "Sn 5p": 8, "O 2p": 1, "Sn 5s": 1, "the rest": 8}, "states_at_the_fermi_level_per_eV_per_atom_of_its_element": {"Lu 5d": 0.58, "Lu 4f": 0.001, "Sn 5s": 0.008, "Sn 5p": 0.089, "O 2p": 0.031}}, "ground_state": {"method": "r²SCAN", "program": "our DFT code", "energy_above_hull_meV_per_atom": 0, "magnetic_order": "ferromagnetic", "kind_of_order_is_decided_in_this_method": false}, "notes_on_the_results": {"notes": ["Within 1.5 eV of the Fermi level the density of states, per eV and atom and averaged over about 0.1 eV, is highest (0.74) at +0.40 eV. Within 1.5 eV of the Fermi level it is lowest (0.26) at −0.35 eV.", "The remaining notes are on the crystal's structure and ground state.", "The magnetic order is undecided, since a rougher run with opposed spins, which are slight within the atomic spheres, ended near or below parallel spins and wasn't followed up. DFT often gives a metal weak moments that the real one lacks, so this one's may not be real."]}, "run_times": {"this_property": ["Our DFT code, r²SCAN single point with density of states (18 atoms, 6×6×6 k-mesh, 10×10×10 k-mesh for the density of states, spin-polarised): 3.4 min on 16 vCPUs (AMD EPYC)."]}}